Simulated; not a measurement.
{"property": "local vibrational modes of a defect", "host": "wurtzite AlN", "formula": "AlN", "defect": "B on a site of Al paired with an interstitial N", "symbol": "B_Al–N_i", "charge": "+1", "space_group_of_the_host": "P6_3mc", "series": ["Local modes of an interstitial N paired with another defect, in wurtzite AlN", "Local modes of B_Al–N_i in wurtzite AlN, by charge", "Local modes of B_Al–N_i(+1) across hosts"], "method": "Every value is calculated by DFT, and not measured, in the plane-wave PAW program VASP 6.6.1, and is in the meta-GGA r²SCAN unless it's under another method's name. The cell has 72 sites, on the lattice of r²SCAN in our DFT code, with one mean-value k-point, a cutoff of 500 eV and the PAW files Al, B_GW and N_GW_new. Its charge has a uniform background, and its forces no correction for that. Each run began with a rough one in PBEsol, from neutral atoms, whose mismatch in charge can set off a BRMIX warning there. The form and spin that it starts from were the lowest at this charge in HSE06, in a search of many sites, shapes and spins in our DFT code, on an earlier build, in which this charge is stable for some Fermi levels. That leaves out states whose carrier spreads into the host's bands. Such a search misses a lower form in about 4% of cases. r²SCAN relaxed that start, and moved each light atom (N#1 and B#2) by ±0.02 Å along three axes. The other force constants began as the perfect supercell's in r²SCAN, with guessed springs for new bonds. Those that a local mode needs were then calculated, by further moves along it, until at least 95% of it lay along calculated moves. That analysis is by our own code. To compare methods, the screened hybrid HSE06 and the GGAs PBEsol and RPBE were each set to relax the defect in that cell, and to move it there along the highest of those modes, up to three (only the highest of a degenerate set), allowing for a small change in their shape. All keep that one lattice. Each method's own would change its values. There is no dispersion term, spin–orbit coupling, temperature or zero-point expansion of the lattice.", "lab_check": "For modes of heavier atoms, r²SCAN passed a check against 45 measured lines in semiconductors, with none in an oxide. It found no mode for one. Its harmonic values of the rest were 2.0% off on average and 9% at worst, and its changes between defects in one host were 8% off, with the right sign in 269 of the 270 that were over 3%. HSE06 was about 2% off, and PBEsol and RPBE 3 to 4% too low. Over both H and heavier atoms, 45 isotope shifts were 4.6% off. Most of the measured lines were read in abstracts, reviews and tables, and no mode in a gap of the host's bands was among them.", "known_error": "In 95 defects in oxides, nitrides and other crystals with wide gaps, a cell of about twice this size changed local modes by 0.5% on average and 2.6% at most, but for one that relaxed otherwise. A 2×2×2 k-mesh changed those of about 120 defects by 0.2% on average and 3% at most. Harder PAW files at 950 eV changed 115 defects' modes by 0.5% on average and 7% at most. Moving every atom changed three defects' by at most 0.2%. A mode near a band's edge can count as local in one cell and not in another, and one can be missed if it's weakly localised, above all in a gap, or if it lies mostly on a displaced neighbour. Under 1,000 cm⁻¹ HSE06's values, which come from its forces, are now and then rough. ", "definitions": "A local mode here lies outside the perfect crystal's phonon bands (over 1% above their top, or in a gap and 2.5% clear of them), and has at least 30% of its kinetic energy on the light atoms and their neighbours. The defect's other atoms may have modes of their own, which are given apart, and only where they were calculated and lie over 2% above the bands. The point group is that of the atoms within about 3 Å of the defect, to 0.05 Å. Modes that it makes degenerate are given as one, at their mean, since the cell's shape and its k-points can split them, and can lower the point group too. Wavenumbers are harmonic unless they're called anharmonic, and are for each element's commonest isotope. Whether a mode shows in infrared absorption or Raman scattering isn't calculated. A light atom's force constants and own wavenumbers are with every other atom held, along its three principal axes, and aren't lines of a spectrum. Its quartiles are those of the wavenumbers among which its kinetic energy along that axis is shared once all atoms move. Inside the host's bands these are rough, since they rest mostly on the perfect crystal's force constants, and are no sharp lines. A small v is a vacancy.", "notes": ["In the search another spin lay within about 0.1 eV, so its spin is undecided."], "structure_in_r²SCAN": {"shape": "One B lies on a 4-fold site of Al, with 4 N at 1.61 to 1.64 Å. One N lies 0.73 Å from a 4-fold site of N, with 1 N at 1.28 Å, 1 B at 1.63 Å and 1 Al at 1.99 Å. Those two atoms are 1.63 Å apart. Of the host's other atoms, these have drawn apart: Al–N from 1.90 to 2.52 Å.", "point_group": "Cs", "atoms_Å": {"N#1": "0.000 0.000 0.000", "B#2": "0.001 1.392 0.845", "N#3": "0.001 -1.144 0.567", "N#4": "1.386 2.007 0.302", "N#5": "-1.389 2.000 0.301", "N#6": "0.003 1.127 2.463", "Al#7": "-0.004 -0.599 -1.895"}, "largest_force_left_eV/Å": 0.006}, "electrons_in_r²SCAN": {"net_spin_μB": 2, "moments_in_the_atoms'_spheres_μB": {"N#1": 0.64, "N#3": 0.57}, "least_gap_within_one_spin_at_the_k_point_eV": 2.27, "energies_of_other_net_spins_above_it_unrelaxed_eV": {"0 μB, with every electron paired (opposed spins weren't tried, and may lie lower)": 0.73, "4 μB": 5.83}}, "top_of_the_host's_phonon_bands_in_r²SCAN": "898 cm⁻¹, from the force constants of a perfect cell of 160 sites. Those lack the long-range field of the longest longitudinal optical waves, which may lie higher, or in a gap. Without that field a gap among the optical bands can also close, and a mode in it then isn't listed.", "local_modes": [{"r²SCAN_wavenumber_cm⁻¹": 1463, "degeneracy": 1, "lies": "63% above the host's phonon bands", "motion": "It mainly stretches N#3–N#1.", "shares_of_its_kinetic_energy": {"N#1": 0.51, "N#3": 0.49}, "moves_for_a_longest_of_1": {"N#1": "0.00 0.90 -0.44", "N#3": "0.00 -0.87 0.43"}, "changes_of_bonds_with_those_moves": {"N#1–N#3": 1.98, "N#1–B#2": -0.53, "N#1–Al#7": -0.13}, "direction_of_N#1's_move": "64° from the c axis", "isotopes_in_r²SCAN": [{"change": "¹⁵N in place of ¹⁴N at N#1", "wavenumber_cm⁻¹": 1438, "shift_cm⁻¹": -25.0}, {"change": "¹⁵N in place of ¹⁴N at N#3", "wavenumber_cm⁻¹": 1439, "shift_cm⁻¹": -23.8}], "by_method_cm⁻¹": {"r²SCAN": 1463, "HSE06": 1541, "PBEsol": 1454, "RPBE": 1433}, "methods'_range_as_%_of_their_mean": 7.3}, {"r²SCAN_wavenumber_cm⁻¹": 592, "degeneracy": 1, "lies": "in the gap between the host's phonon bands, from 577 to 623 cm⁻¹", "motion": "It's mostly a motion of other atoms, with under a tenth of its kinetic energy on N#1 and B#2.", "shares_of_its_kinetic_energy": {"N#4": 0.19, "N#6": 0.18, "N#5": 0.11, "B#2": 0.02}, "moves_for_a_longest_of_1": {"N#1": "0.08 -0.13 -0.13", "B#2": "-0.20 0.31 0.17", "N#3": "0.03 -0.04 0.04", "N#4": "0.18 -0.22 0.96", "N#5": "0.25 0.29 -0.64", "N#6": "-0.90 0.35 0.04", "Al#7": "-0.02 -0.06 0.01"}, "changes_of_bonds_with_those_moves": {"N#1–B#2": 0.53, "N#1–Al#7": -0.16, "B#2–N#4": -0.15, "B#2–N#5": -0.12, "B#2–N#6": -0.13}, "isotopes_in_r²SCAN": [{"change": "¹⁰B in place of ¹¹B at B#2", "wavenumber_cm⁻¹": 593, "shift_cm⁻¹": 1.0}], "by_method_cm⁻¹": {"r²SCAN": 592, "HSE06": 591, "PBEsol": 587, "RPBE": 589}, "methods'_range_as_%_of_their_mean": 1.0}], "light_atoms_in_r²SCAN": [{"atom": "N#1", "neighbours_Å": {"N#3": 1.277, "B#2": 1.628, "Al#7": 1.988}, "principal_axes": [{"axis": "0.00 -0.90 0.44", "force_constant_eV/Å²": 60.9, "own_wavenumber_cm⁻¹": 1088, "quartiles_cm⁻¹": [380, 1460, 1460]}, {"axis": "0.00 0.44 0.90", "force_constant_eV/Å²": 14.1, "own_wavenumber_cm⁻¹": 524, "quartiles_cm⁻¹": [420, 520, 560]}, {"axis": "1.00 0.00 0.00", "force_constant_eV/Å²": 6.76, "own_wavenumber_cm⁻¹": 362, "quartiles_cm⁻¹": [260, 320, 390]}]}, {"atom": "B#2", "neighbours_Å": {"N#4": 1.61, "N#5": 1.612, "N#1": 1.628, "N#6": 1.64}, "principal_axes": [{"axis": "-0.04 -0.98 0.20", "force_constant_eV/Å²": 20.1, "own_wavenumber_cm⁻¹": 704, "quartiles_cm⁻¹": [590, 720, 830]}, {"axis": "-1.00 0.05 0.02", "force_constant_eV/Å²": 18.2, "own_wavenumber_cm⁻¹": 671, "quartiles_cm⁻¹": [540, 690, 770]}, {"axis": "0.03 0.20 0.98", "force_constant_eV/Å²": 17.3, "own_wavenumber_cm⁻¹": 654, "quartiles_cm⁻¹": [530, 640, 760]}]}], "bonds_by_method_Å": {"N#1–N#3": {"r²SCAN": 1.277, "HSE06": 1.265, "PBEsol": 1.28, "RPBE": 1.285}, "mean from B#2 to N#4, N#5, N#1 and N#6": {"r²SCAN": 1.622, "HSE06": 1.616, "PBEsol": 1.611, "RPBE": 1.616}}, "host_crystal": {"primitive_cell_Å": ["3.1071 0.0000 0.0000", "-1.5536 2.6908 0.0000", "0.0000 0.0000 4.9789"], "supercell_matrices": {"72 sites": [[-3, -1, -1], [3, 1, -1], [0, -3, 1]]}}, "run_times": ["r²SCAN relaxation, force constants and local modes, in VASP, in the small cell (73 atoms): 5,410 s on 16 vCPUs (AMD EPYC).", "HSE06 relaxation and displacements, in VASP, in the small cell (73 atoms): 1,407 s on 32 vCPUs (AMD EPYC).", "PBEsol relaxation and displacements, in VASP, in the small cell (73 atoms): 267 s on 16 vCPUs (Intel Xeon).", "RPBE relaxation and displacements, in VASP, in the small cell (73 atoms): 313 s on 16 vCPUs (Intel Xeon).", "r²SCAN single point at another spin, in VASP, in the small cell, 2 runs (73 atoms): 73 to 87 s each on 16 vCPUs (AMD EPYC, Intel Xeon)."]}